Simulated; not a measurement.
{"property": "nucleation of a metal on a surface: a small cluster, flat against heaped", "metal": "Ru", "atoms": 6, "substrate": "monolayer MoSe₂", "series": ["Ru clusters on monolayer MoSe₂, by the number of atoms", "Clusters of 6 atoms on monolayer MoSe₂, by the metal", "Clusters of 6 Ru atoms, by the substrate"], "slab": "It's one free-standing layer. Its cell has 48 atoms.", "method": "Plane-wave PAW DFT, with a dipole correction, a 2×2 k-mesh and 0.03 eV of Gaussian smearing, from which the energies are extrapolated to none. r²SCAN+rVV10 (cutoff 450 eV) chose the structures. PBEsol (420 eV) and rev-vdW-DF2 (420 eV) relaxed those again wherever they give a value, with no wider search. Each of these has its own lattice constant. HSE06+D3(BJ) (420 eV) gives single points on r²SCAN+rVV10's structures. In the DFT code each final energy had a search for lower electronic states with collinear spins, which doesn't try every magnetic order. There is no spin–orbit, zero-point or thermal term, and no vibrations were calculated. The free atom is in each method's lowest state, which needn't be the real atom's.", "search": "The learned potentials PET-MAD-S v1.6.0 and PET-OMat-S v1.0.0 (with D3) and a third one relaxed 490 random, grown and altered starts, and any that split or came within 4.3 Å of its periodic image was dropped. r²SCAN+rVV10 at 450 eV on a 1×1 k-mesh shifted off Γ began to relax 22 of their low structures, and went on with 5, of which 2 had the full settings. A potential also chose some of the relaxations' steps, but every structure here ends on DFT's own forces (at most 0.06 eV/Å, or 0.08 in the other relaxed methods).", "definitions": "A cluster is heaped if an atom sits on top of others, or stands over 1.2 Å above one and clearly further from the slab, so an upright one counts. Any other is called flat, and can be tilted, puckered or even three-dimensional. Either may be a saddle. One under which a bond of the slab has parted counts apart, as reacted. Reactions, alloying and defects weren't searched for. But for their difference, the energies are of the lower of flat and heaped, and a positive binding is a gain.", "known_errors": "This method missed our own marks against measurements. In r²SCAN+rVV10, dimers' binding on metals had a median error of 47% (0.09 eV; always guessing the measured median gives 34%), too strong in 6 of 14, with the right sign in 10 of 11 changes over 0.1 eV. Lone atoms' binding, nearly all on metals, had a median error of 26% (0.53 eV; always guessing the measured median gives 15%), too strong in 21 of 26, with the right sign in 48 of 62 changes over 0.1 eV. Whether the flat cluster of six is the lower gave the observed wetting in 50 of 59 pairs, and wrongly said 'wets' in 9 and 'does not wet' in 0, while guessing that metals alone are wetted gets 50. No nitride, silica or passivated face was among these. A search of twice the effort from another seed, on 25 random pairs of this sort, ended over 0.1 eV lower for 8 of 129 structures and as much higher for 1 (by at most 1.2 eV, or 11% of that one's binding against free atoms). It found 6 forms that the first hadn't, and missed 3. With a denser mesh (and a metal one layer thicker) or a wider sheet, the binding per atom of 12 clusters of four against free atoms moved by at most 0.09 eV (2%). Heaped less flat moved by at most 0.11 eV (10% of its mean size), but for one case whose new search missed the lowest heap, by 2.0 eV.", "doubts": ["Some of these results are doubtful; see the notes after them."], "energies_eV": {"heaped less flat, for the whole cluster (positive if flat is lower)": {"r²SCAN+rVV10": -2.41, "PBEsol": -2.02, "rev-vdW-DF2": -1.61, "HSE06+D3(BJ)": -2.33}, "binding per atom, against lone adatoms": {"r²SCAN+rVV10": 1.47, "PBEsol": 1.59, "rev-vdW-DF2": 1.6, "HSE06+D3(BJ)": 1.11}, "binding of the last atom, against a lone adatom": {"r²SCAN+rVV10": 2.34, "PBEsol": 2.5, "rev-vdW-DF2": 2.46}, "energy per atom over the bulk metal": {"r²SCAN+rVV10": 2.74, "PBEsol": 2.84, "rev-vdW-DF2": 2.76}, "binding per atom, against free atoms": {"r²SCAN+rVV10": 3.93, "PBEsol": 4.93, "rev-vdW-DF2": 4.4, "HSE06+D3(BJ)": 3.49}, "binding against two clusters, of 4 and 2 atoms": {"r²SCAN+rVV10": 3.66, "PBEsol": 3.64, "rev-vdW-DF2": 3.59, "HSE06+D3(BJ)": 3.27}, "binding against two clusters, of 3 and 3 atoms": {"r²SCAN+rVV10": 4.18, "PBEsol": 3.53, "rev-vdW-DF2": 4.03}}, "agreement_on_the_sign": {"heaped less flat, for the whole cluster (positive if flat is lower)": "all 4 methods agree", "binding per atom, against lone adatoms": "all 4 methods agree"}, "changes_of_form": ["The methods' values for the heaped cluster are of unlike magnetic states, whose atoms' moments sum to 9.2 μB in r²SCAN+rVV10, 3.4 μB in PBEsol, 3.5 μB in rev-vdW-DF2 and 9.6 μB in HSE06+D3(BJ)."], "structures_in_r²SCAN+rVV10": {"surface_cell_ang": [[13.22, 0.0], [6.61, 11.44]], "flat": {"shape": "planar", "raised_atoms": 0, "distances_between_neighbours_ang": [2.24, 2.25, 2.26, 2.27, 2.37, 2.37, 2.46, 3.13, 3.15], "each_atom's_nearest_in_the_slab_ang": ["Se 2.45", "Se 2.65, Se 2.74", "Se 2.40", "Se 2.41", "Se 2.39", "Se 2.39"], "heights_over_the_clean_slab's_highest_atom_but_H_ang": [2.1, 2.1, 2.27, 2.34, 2.28, 2.23], "largest_move_of_a_slab_atom_but_H_ang": 0.13, "bader_charge_e": 0.56, "atoms'_Hirshfeld_moments_muB": [0.0, -0.1, -0.5, 0.6, -1.0, 0.9], "moment_of_the_cell_muB": 0.0, "highest_filled_and_lowest_empty_level_on_the_mesh_from_the_vacuum_eV": [-4.67, -4.26], "binding_within_the_cluster_lifted_off_and_frozen_eV": 16.77, "binding_of_that_frozen_cluster_to_the_slab_eV": 4.38, "distance_to_its_periodic_image_ang": 8.1, "atoms_from_its_middle_ang": ["Ru 0.55 0.93 -0.12", "Ru -0.71 -1.18 -0.12", "Ru -1.30 2.21 0.05", "Ru 2.58 -0.04 0.12", "Ru 1.37 -2.07 0.06", "Ru -2.50 0.16 0.01"], "nearest_slab_atoms_ang": ["Se 1.63 -2.77 -2.21", "Se -3.34 0.09 -2.23", "Se -1.66 2.96 -2.20", "Se 3.28 0.12 -2.19", "Se -0.04 0.09 -2.34", "Se -1.66 -2.70 -2.19", "Se 1.59 2.94 -2.21"]}, "heaped": {"shape": "three-dimensional", "raised_atoms": 3, "distances_between_neighbours_ang": [2.47, 2.47, 2.47, 2.55, 2.55, 2.55, 2.55, 2.55, 2.55, 2.82, 2.82, 2.82], "each_atom's_nearest_in_the_slab_ang": ["Se 3.96", "Se 3.96", "Se 2.32, Se 2.48, Se 2.48", "Se 3.96", "Se 2.32, Se 2.48, Se 2.48", "Se 2.32, Se 2.48, Se 2.48"], "heights_over_the_clean_slab's_highest_atom_but_H_ang": [3.38, 3.38, 1.35, 3.38, 1.35, 1.35], "largest_move_of_a_slab_atom_but_H_ang": 0.31, "bader_charge_e": 0.52, "atoms'_Hirshfeld_moments_muB": [2.3, 2.3, 0.8, 2.3, 0.8, 0.8], "moment_of_the_cell_muB": 10.0, "highest_filled_and_lowest_empty_level_on_the_mesh_from_the_vacuum_eV": [-3.97, -3.63], "binding_within_the_cluster_lifted_off_and_frozen_eV": 18.28, "binding_of_that_frozen_cluster_to_the_slab_eV": 5.28, "distance_to_its_periodic_image_ang": 10.4, "atoms_from_its_middle_ang": ["Ru -1.24 0.71 1.02", "Ru 1.24 0.71 1.02", "Ru 0.00 1.63 -1.01", "Ru 0.00 -1.43 1.01", "Ru 1.41 -0.81 -1.01", "Ru -1.41 -0.81 -1.02"], "nearest_slab_atoms_ang": ["Se 0.00 0.00 -2.67", "Se -1.66 -2.92 -2.30", "Se -3.36 0.03 -2.30", "Se 3.36 0.03 -2.30", "Se 1.70 2.90 -2.30", "Se 1.66 -2.92 -2.30", "Se -1.70 2.90 -2.30", "Mo -1.74 -1.00 -4.06", "Mo 1.74 -1.00 -4.06", "Mo 0.00 2.01 -4.06"]}}, "states_in_HSE06+D3(BJ)": {"flat": {"moment_of_the_cell_muB": 0.0, "highest_filled_and_lowest_empty_level_on_the_mesh_from_the_vacuum_eV": [-4.7, -3.91]}, "heaped": {"moment_of_the_cell_muB": 10.0, "highest_filled_and_lowest_empty_level_on_the_mesh_from_the_vacuum_eV": [-3.99, -3.51]}, "clean slab": {"band_edges_from_the_vacuum_on_a_3x3_mesh_through_Gamma_eV": [-5.72, -3.81]}, "D3's_part_of_heaped_less_flat_which_can_jump_with_coordination_eV": 0.74}, "lone_adatom": {"binding_against_the_free_atom_eV": {"r²SCAN+rVV10": 2.46, "PBEsol": 3.34, "rev-vdW-DF2": 2.8, "HSE06+D3(BJ)": 2.38}, "in_r²SCAN+rVV10": {"each_atom's_nearest_in_the_slab_ang": ["Se 2.35, Se 2.35, Se 2.35"], "heights_over_the_clean_slab's_highest_atom_but_H_ang": [1.21], "largest_move_of_a_slab_atom_but_H_ang": 0.2, "bader_charge_e": 0.23, "atoms'_Hirshfeld_moments_muB": [1.4], "moment_of_the_cell_muB": 2.0, "highest_filled_and_lowest_empty_level_on_the_mesh_from_the_vacuum_eV": [-4.85, -4.07]}}, "free_atom's_unpaired_electrons": {"r²SCAN+rVV10": 4.0, "PBEsol": 4.0, "rev-vdW-DF2": 4.0, "HSE06+D3(BJ)": 4.0}, "bulk_metal_cohesive_energy_eV": {"r²SCAN+rVV10": 6.67, "PBEsol": 7.77, "rev-vdW-DF2": 7.16}, "clean_slab_in_r²SCAN+rVV10": {"band_edges_from_the_vacuum_on_a_3x3_mesh_through_Gamma_eV": [-5.58, -4.01]}, "other_runs": "Those of the lone adatom, the clean slab and the other references are in this pair's record of two atoms, and each smaller cluster's in its own.", "notes_on_the_results": {"doubts": ["With 2 Ru a reacted structure lies lower in r²SCAN+rVV10, so the intact ones that the energies use are only metastable.", "The program questioned the state or energy of the flat cluster in HSE06+D3(BJ) (dispersion_reference_change, unconfirmed_state) and the heaped cluster in r²SCAN+rVV10 (unconfirmed_state)."]}, "run_times": ["relaxations with a learned potential, and not DFT, 5 runs (54 atoms): 1 to 26 s each on one shared H100.", "search for a cluster's structures on the learned potential PET-MAD-S v1.6.0 (54 atoms): 391 s on 8 vCPUs (AMD EPYC).", "search for a cluster's structures on the learned potential PET-OMat-S v1.0.0 (54 atoms): 241 s on 8 vCPUs (AMD EPYC).", "r²SCAN+rVV10 points of a first look at a cluster, in the DFT code, 10 runs (54 atoms): 343 to 959 s each on 8 vCPUs (AMD EPYC, AMD EPYC 9755, Intel Xeon).", "r²SCAN+rVV10 points of a first look at a cluster (first steps chosen on PET-MAD-S v1.6.0, corrected to them), in the DFT code, 7 runs (54 atoms): 369 to 1,374 s each on 8 vCPUs (AMD EPYC 9755, Intel Xeon).", "r²SCAN+rVV10 points of a first look at a cluster (first steps chosen on PET-OMat-S v1.0.0, corrected to them), in the DFT code, 5 runs (54 atoms): 288 to 887 s each on 8 vCPUs (AMD EPYC, AMD EPYC 9755).", "r²SCAN+rVV10 points that relax a cluster (first steps chosen on PET-OMat-S v1.0.0, corrected to them), in the DFT code, 3 runs (54 atoms): 141 to 1,224 s each on 8 vCPUs (AMD EPYC 9755, Intel Xeon).", "r²SCAN+rVV10 points that relax a cluster (first steps chosen on PET-MAD-S v1.6.0, corrected to them), in the DFT code (54 atoms): 72 s on 8 vCPUs (AMD EPYC 9755).", "r²SCAN+rVV10 points that relax a cluster, in the DFT code (54 atoms): 560 s on 8 vCPUs (AMD EPYC 9755).", "r²SCAN+rVV10 points that relax a cluster, with the search for lower states (first steps chosen on PET-OMat-S v1.0.0, corrected to them), in the DFT code, 2 runs (54 atoms): 1,297 to 1,742 s each on 16 vCPUs (Intel Xeon).", "PBEsol points that relax a cluster, with the search for lower states (first steps chosen on PET-OMat-S v1.0.0, corrected to them), in the DFT code, 2 runs (54 atoms): 500 to 1,988 s each on 16 vCPUs (AMD EPYC, Intel Xeon).", "rev-vdW-DF2 points that relax a cluster, with the search for lower states (first steps chosen on PET-OMat-S v1.0.0, corrected to them), in the DFT code, 2 runs (54 atoms): 322 to 1,698 s each on 16 vCPUs (AMD EPYC, Intel Xeon).", "HSE06+D3(BJ) single point of a cluster on its slab, with the search for lower states, in the DFT code, 2 runs (54 atoms): 172 to 207 s each on one H100.", "r²SCAN+rVV10 single points of a cluster lifted off its slab, with the search for lower states, in the DFT code, 2 runs (6 atoms): 435 to 1,245 s each on 8 vCPUs (AMD EPYC, Intel Xeon)."]}